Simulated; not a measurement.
{"material": "I4/mcm Hf₂Ge(211) on P6₃/mmc BaNiO₃(11-20)", "family": "metals on semiconductors and insulators", "design": {"substrate": "BaNiO3", "film": "Hf2Ge", "fit": 1}, "method": "One abrupt interface between two stoichiometric slabs in vacuum, at 0 K, with the film strained to the substrate. Indices are on the axes of each space group's standard setting. Each crystal was relaxed beforehand in r²SCAN+rVV10 in VASP. The learned potential PET-MAD ranked its faces and endings, and with D3 chose the arrangement, and but for magnetic metals and some other magnets set the film's thinning and inner displacements and each slab's far face, which DFT holds as they are. r²SCAN+rVV10 in our DFT code (PAW, 480 eV, dipole correction) relaxed up to 6 Å on each side of the interface, and the same atoms of each slab alone, for up to three pairs of endings. The values are those of the pair with the highest work of separation less the cost of its two cuts, which is the potential's less what the bare slabs gain in DFT. Band edges are those of the unstrained bulk crystals in HSE06, plus any spin–orbit shift from r²SCAN in VASP, lined up by the atoms' potentials in each slab's middle, and followed to the interface along any field there.", "check_against_measurements": {"summary": "The barriers were compared with published measurements on 249 pairs, whatever face was measured and with a pair's two barriers related by its measured gap, and were 0.45 eV off for electrons and 0.53 for holes (root mean square), with the largest misses on wide gaps. Their differences between two substrates under one metal beat predicting none, though for electrons only narrowly without the gaps of over 5 eV, but those between two metals on one substrate didn't: they were 0.44 eV off against 0.38, though 70% of those measured at 0.2 eV or more had the right sign. The works were compared with those of 62 pairs, mostly from liquid drops on ceramics or glass and then raised by 28% (the median by which the solid metals' calculated surface energies exceed their liquids' measured surface tensions), and were 0.76 J/m² too high on average, most of all on nitrides, SiC and diamond, and their differences were worse than predicting none (1.04 against 0.54 J/m²). The dipole is unchecked. Where two metals' barriers were calculated to differ by 0.65 eV or more, the measured difference was typically a third of that, so a ranking of metals is the calculation's, and may not hold in real contacts. The 25 electron barriers that were calculated at 0.6 eV or less, with 1.5 eV or more for holes, were 0.5 eV too low on average. About a fifth of the library was added after this comparison: most of its magnets, ordered alloys and semimetals, every crystal of over 24 atoms, and those with Pr, Nd or a noble gas. Eleven electron barriers with those metals, seven of them Cr's, were then 0.77 eV off, or 0.43 without Cr on BN, which was 2.2 eV too low. Three more were stopped unfinished.", "properties": {"electron barrier": {"bar": "missed, with an error in a change of substrate of 0.63 eV, against a bar of 0.40 and 1.31 for predicting no change", "least_change_taken_as_resolved": "0.65 eV"}, "hole barrier": {"bar": "missed, with an error in a change of substrate of 0.80 eV, against a bar of 0.40 and 1.71 for predicting no change", "least_change_taken_as_resolved": "0.8 eV"}}, "failed": {"a barrier's change between two metals on one substrate": "an error of 0.44 eV, against a bar of 0.40 and 0.38 for predicting no change", "work of separation": "an error in a change of 1.04 J/m², against a bar of 0.45 and 0.54 for predicting no change"}}, "warnings": ["Nothing tests whether the two crystals would react, or whether this interface could be grown. Other faces, endings or oxygen contents can give very different values."], "caution": "Some of these results are doubtful; see the notes after them.", "substrate": {"formula": "BaNiO3", "space_group": "P6_3/mmc", "lattice_lengths_A": [5.616, 5.616, 4.764], "face": "(11-20)", "cells_in_the_ending": 1, "outer_planes_before_relaxing": "O₂, Ba₂Ni₂O₂ at 1.2 Å, O₂ at 2.5 Å, O₂ at 2.8 Å", "hse06_gap_eV": 3.2, "r2scan_rvv10_gap_without_spin_orbit_coupling_eV": 1.62, "spin_orbit_coupling_included": true, "bare_ionisation_energy_eV": 7.12, "bare_electron_affinity_eV": 3.93}, "film": {"formula": "Hf2Ge", "space_group": "I4/mcm", "lattice_lengths_A": [6.576, 6.576, 5.258], "face": "(211)", "cells_in_the_ending": 1, "outer_planes_before_relaxing": "HfGe, Hf₂ at 0.6 Å, HfGe at 1.2 Å, HfGe at 2.7 Å", "note": "The lattice lengths are the unstrained crystal's, and the bare levels the strained film's.", "bare_work_function_eV": 4.29}, "fit": "2 cells of Hf₂Ge(211) on 2 of BaNiO₃(11-20), with [11-3] along [0001], in 92.7 Å² and 220 atoms; the film is strained by +4.1% and +0.5% in the plane and −1.0% along its normal", "values": {"electron_barrier_eV": 0.43, "hole_barrier_eV": 2.77, "work_of_separation_J_per_m2": 4.3, "shortest_distance_across_A": 1.85, "interface_dipole_eV": -0.06}, "standard_errors": {"electron_barrier_eV": 0.2, "hole_barrier_eV": 0.2, "interface_dipole_eV": 0.2}, "definitions": {"electron_barrier_eV": "The substrate's conduction edge less the Fermi level.", "hole_barrier_eV": "The Fermi level less the substrate's valence edge.", "work_of_separation_J_per_m2": "The energy to part the interface into two relaxed slabs, with the film still strained.", "shortest_distance_across_A": "The shortest distance between an atom of the substrate and one of the film.", "interface_dipole_eV": "How far joining raises the film's levels against the substrate's, from where a common vacuum level puts them.", "standard_errors": "Rough allowances for tied endings, a field in a slab, charge in r²SCAN's bands or a semimetal's gap on the k-mesh. They aren't statistical, and leave out the method's own error."}, "search": ["the learned potential PET-MAD, with D3's dispersion, relaxed 32 placings, and has a work of separation of 4.33 J/m² for this one", "BaNiO₃ ends, before relaxing and in one cell of its face, in O₂, Ba₂Ni₂O₂ at 1.2 Å, O₂ at 2.5 Å, O₂ at 2.8 Å", "Hf₂Ge ends, before relaxing and in one cell of its face, in HfGe, Hf₂ at 0.6 Å, HfGe at 1.2 Å, HfGe at 2.7 Å"], "other_endings": [], "bonding": "shortest distance across 1.85 Å (Ge–O, the film's atom first); contacts within 1.17 times their covalent radii and 0.7 Å of both atoms' shortest: Ge–O 1.1 per nm² at 1.85 Å, Hf–O 17.3 per nm² at 1.98–2.35 Å, Hf–Ni 1.1 per nm² at 2.56 Å, Ge–Ba 3.2 per nm² at 3.50–3.81 Å", "structure": {"cell_A": [[-9.527, 0.0, 0.0], [-4.764, -9.726, 0.0], [0.0, 0.0, 48.0]], "symbols": "O O Ba Ba Ni Ni O O O O O O Ba Ba Ni Ni O O O O O O Ba Ba Ni Ni O O O O O O Ba Ba Ni Ni O O O O O O Ba Ba Ni Ni O O O O O O Ba Ba Ni Ni O O O O O O Ba Ba Ni Ni O O O O O O Ba Ba Ni Ni O O O O O O Ba Ba Ni Ni O O O O O O Ba Ba Ni Ni O O O O O O Ba Ba Ni Ni O O O O O O Ba Ba Ni Ni O O O O O O Ba Ba Ni Ni O O O O O O Ba Ba Ni Ni O O O O O O Ba Ba Ni Ni O O O O O O Ba Ba Ni Ni O O O O Ge Hf Hf Hf Hf Ge Ge Hf Hf Hf Hf Ge Ge Hf Hf Hf Hf Ge Ge Hf Hf Hf Hf Ge Ge Hf Hf Hf Hf Ge Ge Hf Hf Hf Hf Ge Ge Hf Hf Hf Hf Ge Ge Hf Hf Hf Hf Ge Ge Hf Hf Hf Hf Ge Ge Hf Hf Hf Hf Ge", "substrate_atoms": 160, "positions_from_the_learned_potential_A": [[-8.35, -0.71, 6.56], [-5.97, -9.01, 6.56], [-8.33, -2.98, 7.8], [-5.97, -6.75, 7.81], [-7.16, -9.73, 7.74], [-9.54, -9.73, 7.74], [-5.97, -1.46, 7.78], [-8.35, -8.26, 7.78], [-5.97, -8.98, 9.04], [-8.35, -0.74, 9.04], [-8.34, -5.58, 9.14], [-5.95, -4.15, 9.14], [-8.34, -8.14, 10.55], [-5.95, -1.59, 10.55], [-7.15, -4.86, 10.41], [-9.53, -4.86, 10.41], [-5.95, -6.31, 10.43], [-8.34, -3.42, 10.43], [-5.95, -4.16, 11.66], [-8.33, -5.57, 11.66], [-8.34, -0.72, 12.09], [-5.95, -9.01, 12.09], [-8.34, -3.24, 13.34], [-5.95, -6.48, 13.34], [-7.15, -9.73, 13.34], [-9.53, -9.73, 13.34], [-5.95, -1.44, 13.34], [-8.34, -8.28, 13.34], [-5.95, -9.01, 14.59], [-8.34, -0.72, 14.59], [-8.34, -5.58, 14.9], [-5.95, -4.14, 14.9], [-8.34, -8.11, 16.15], [-5.95, -1.62, 16.15], [-7.15, -4.86, 16.15], [-9.53, -4.86, 16.15], [-5.95, -6.31, 16.15], [-8.34, -3.42, 16.15], [-5.95, -4.14, 17.4], [-8.34, -5.58, 17.4], [-8.34, -0.72, 17.71], [-5.95, -9.01, 17.71], [-8.34, -3.24, 18.96], [-5.95, -6.48, 18.96], [-7.15, -9.73, 18.96], [-9.53, -9.73, 18.96], [-5.95, -1.44, 18.96], [-8.34, -8.28, 18.96], [-5.95, -9.01, 20.2], [-8.34, -0.72, 20.2], [-8.34, -5.58, 20.52], [-5.95, -4.14, 20.52], [-8.34, -8.11, 21.76], [-5.95, -1.62, 21.76], [-7.15, -4.86, 21.76], [-9.53, -4.86, 21.76], [-5.95, -6.31, 21.76], [-8.34, -3.42, 21.76], [-5.95, -4.14, 23.01], [-8.34, -5.58, 23.01], [-8.39, -0.72, 23.4], [-6.0, -9.0, 23.38], [-8.39, -3.26, 24.47], [-6.0, -6.45, 24.57], [-2.44, -0.02, 24.59], [-4.82, -0.06, 24.61], [-6.03, -1.52, 24.63], [-8.42, -8.35, 24.59], [-6.03, -8.97, 25.88], [-8.41, -0.77, 25.94], [-8.06, -6.13, 26.08], [-6.64, -4.11, 26.69], [-8.4, -8.2, 27.26], [-6.03, -1.69, 27.22], [-8.08, -4.91, 27.36], [-10.35, -4.81, 27.62], [-5.82, -8.74, 29.06], [-9.09, -3.41, 28.04], [-5.51, -2.09, 30.49], [-9.18, -5.91, 28.51], [-3.59, -0.71, 6.56], [-10.73, -9.01, 6.56], [-3.57, -2.98, 7.8], [-10.73, -6.75, 7.81], [-11.92, -9.73, 7.74], [-4.78, -9.73, 7.74], [-1.2, -1.46, 7.78], [-13.11, -8.26, 7.78], [-10.73, -8.98, 9.04], [-3.58, -0.74, 9.04], [-3.57, -5.58, 9.14], [-10.72, -4.15, 9.14], [-13.11, -8.14, 10.55], [-1.19, -1.59, 10.55], [-2.38, -4.86, 10.41], [-4.76, -4.86, 10.41], [-10.72, -6.31, 10.43], [-3.57, -3.42, 10.43], [-10.72, -4.16, 11.66], [-3.57, -5.57, 11.66], [-3.57, -0.72, 12.09], [-10.72, -9.01, 12.09], [-3.57, -3.24, 13.34], [-10.72, -6.48, 13.34], [-11.91, -9.73, 13.34], [-4.76, -9.73, 13.34], [-1.19, -1.44, 13.34], [-13.1, -8.28, 13.34], [-10.72, -9.01, 14.59], [-3.57, -0.72, 14.59], [-3.57, -5.58, 14.9], [-10.72, -4.14, 14.9], [-13.1, -8.11, 16.15], [-1.19, -1.62, 16.15], [-2.38, -4.86, 16.15], [-4.76, -4.86, 16.15], [-10.72, -6.31, 16.15], [-3.57, -3.42, 16.15], [-10.72, -4.14, 17.4], [-3.57, -5.58, 17.4], [-3.57, -0.72, 17.71], [-10.72, -9.01, 17.71], [-3.57, -3.24, 18.96], [-10.72, -6.48, 18.96], [-11.91, -9.73, 18.96], [-4.76, -9.73, 18.96], [-1.19, -1.44, 18.96], [-13.1, -8.28, 18.96], [-10.72, -9.01, 20.2], [-3.57, -0.72, 20.2], [-3.57, -5.58, 20.52], [-10.72, -4.14, 20.52], [-13.1, -8.11, 21.76], [-1.19, -1.62, 21.76], [-2.38, -4.86, 21.76], [-4.76, -4.86, 21.76], [-10.72, -6.31, 21.76], [-3.57, -3.42, 21.76], [-10.72, -4.14, 23.01], [-3.57, -5.58, 23.01], [-3.63, -0.76, 23.35], [-10.78, -9.04, 23.41], [-3.57, -3.22, 24.41], [-10.59, -6.5, 24.53], [-7.2, -0.03, 24.65], [-4.82, -9.72, 24.62], [-1.23, -1.45, 24.6], [-13.13, -8.28, 24.65], [-10.75, -9.04, 25.93], [-3.63, -0.81, 25.88], [-4.57, -5.77, 27.2], [-11.24, -3.84, 26.36], [-13.14, -8.13, 27.29], [-1.32, -1.53, 27.18], [-3.13, -4.71, 27.24], [-5.88, -4.97, 28.11], [-11.51, -6.11, 27.1], [-3.76, -3.04, 28.12], [-3.02, -0.58, 29.64], [-5.07, -5.38, 29.74], [-8.55, -1.67, 41.44], [-6.03, -7.29, 40.96], [-6.82, -3.85, 40.71], [-12.52, -8.66, 40.62], [-1.3, -0.44, 40.31], [-8.54, -6.08, 40.32], [-6.09, -5.67, 38.79], [-8.47, -1.7, 38.59], [-4.52, -7.97, 38.28], [-7.72, -7.89, 38.14], [-10.9, -9.37, 37.85], [-1.36, -0.48, 37.54], [-8.52, -0.07, 36.29], [-6.14, -5.8, 36.04], [-9.3, -7.22, 35.75], [-12.51, -7.17, 35.56], [-6.16, -8.61, 35.26], [-10.92, -9.46, 35.01], [-6.18, -4.17, 33.75], [-8.57, -0.17, 33.52], [-4.56, -6.47, 33.23], [-7.74, -6.4, 32.98], [-10.95, -7.86, 32.77], [-6.19, -8.69, 32.51], [-13.25, -8.25, 31.23], [-6.27, -4.12, 30.99], [-7.14, -0.84, 30.83], [-0.86, -0.55, 30.43], [-6.09, -7.13, 30.21], [-10.93, -8.07, 29.94], [-10.93, -6.53, 41.44], [-3.64, -2.43, 40.96], [-9.2, -8.72, 40.71], [-10.13, -3.8, 40.62], [-3.68, -5.3, 40.31], [-6.15, -1.21, 40.32], [-3.71, -0.81, 38.79], [-10.85, -6.56, 38.59], [-2.14, -3.11, 38.28], [-5.34, -3.03, 38.14], [-8.52, -4.51, 37.85], [-3.74, -5.34, 37.54], [-10.9, -4.94, 36.29], [-3.75, -0.94, 36.04], [-6.91, -2.36, 35.75], [-10.13, -2.31, 35.56], [-3.78, -3.74, 35.26], [-8.54, -4.6, 35.01], [-8.55, -9.04, 33.8], [-10.95, -5.03, 33.49], [-2.19, -1.63, 33.21], [-5.34, -1.57, 33.02], [-8.6, -2.99, 32.74], [-3.75, -3.88, 32.47], [-10.84, -3.47, 31.06], [-8.63, -9.11, 31.08], [-9.25, -5.84, 30.47], [-3.06, -5.69, 30.5], [-3.59, -2.48, 29.94], [-8.62, -2.85, 29.75]], "relaxed_positions_A": [[-8.35, -0.71, 6.56], [-5.97, -9.01, 6.56], [-8.33, -2.98, 7.8], [-5.97, -6.75, 7.81], [-7.16, -9.73, 7.74], [-9.54, -9.73, 7.74], [-5.97, -1.46, 7.78], [-8.35, -8.26, 7.78], [-5.97, -8.98, 9.04], [-8.35, -0.74, 9.04], [-8.34, -5.58, 9.14], [-5.95, -4.15, 9.14], [-8.34, -8.14, 10.55], [-5.95, -1.59, 10.55], [-7.15, -4.86, 10.41], [-9.53, -4.86, 10.41], [-5.95, -6.31, 10.43], [-8.34, -3.42, 10.43], [-5.95, -4.16, 11.66], [-8.33, -5.57, 11.66], [-8.34, -0.72, 12.09], [-5.95, -9.01, 12.09], [-8.34, -3.24, 13.34], [-5.95, -6.48, 13.34], [-7.15, -9.73, 13.34], [-9.53, -9.73, 13.34], [-5.95, -1.44, 13.34], [-8.34, -8.28, 13.34], [-5.95, -9.01, 14.59], [-8.34, -0.72, 14.59], [-8.34, -5.58, 14.9], [-5.95, -4.14, 14.9], [-8.34, -8.11, 16.15], [-5.95, -1.62, 16.15], [-7.15, -4.86, 16.15], [-9.53, -4.86, 16.15], [-5.95, -6.31, 16.15], [-8.34, -3.42, 16.15], [-5.95, -4.14, 17.4], [-8.34, -5.58, 17.4], [-8.34, -0.72, 17.71], [-5.95, -9.01, 17.71], [-8.34, -3.24, 18.96], [-5.95, -6.48, 18.96], [-7.15, -9.73, 18.96], [-9.53, -9.73, 18.96], [-5.95, -1.44, 18.96], [-8.34, -8.28, 18.96], [-5.95, -9.01, 20.2], [-8.34, -0.72, 20.2], [-8.34, -5.58, 20.52], [-5.95, -4.14, 20.52], [-8.34, -8.11, 21.76], [-5.95, -1.62, 21.76], [-7.15, -4.86, 21.76], [-9.53, -4.86, 21.76], [-5.95, -6.31, 21.76], [-8.34, -3.42, 21.76], [-5.95, -4.14, 23.01], [-8.34, -5.58, 23.01], [-8.53, -0.7, 23.33], [-6.13, -8.94, 23.28], [-8.48, -3.29, 24.54], [-6.03, -6.43, 24.56], [-2.58, -0.0, 24.56], [-4.96, -0.05, 24.59], [-6.19, -1.47, 24.56], [-8.56, -8.33, 24.57], [-6.15, -8.95, 25.82], [-8.54, -0.74, 25.85], [-8.27, -5.6, 26.12], [-5.98, -4.0, 26.4], [-8.5, -8.09, 27.16], [-6.33, -1.63, 27.16], [-7.07, -5.04, 27.41], [-9.64, -4.82, 27.26], [-5.88, -8.59, 28.87], [-8.77, -3.16, 27.85], [-5.42, -1.73, 30.57], [-7.69, -6.01, 28.96], [-3.59, -0.71, 6.56], [-10.73, -9.01, 6.56], [-3.57, -2.98, 7.8], [-10.73, -6.75, 7.81], [-11.92, -9.73, 7.74], [-4.78, -9.73, 7.74], [-1.2, -1.46, 7.78], [-13.11, -8.26, 7.78], [-10.73, -8.98, 9.04], [-3.58, -0.74, 9.04], [-3.57, -5.58, 9.14], [-10.72, -4.15, 9.14], [-13.11, -8.14, 10.55], [-1.19, -1.59, 10.55], [-2.38, -4.86, 10.41], [-4.76, -4.86, 10.41], [-10.72, -6.31, 10.43], [-3.57, -3.42, 10.43], [-10.72, -4.16, 11.66], [-3.57, -5.57, 11.66], [-3.57, -0.72, 12.09], [-10.72, -9.01, 12.09], [-3.57, -3.24, 13.34], [-10.72, -6.48, 13.34], [-11.91, -9.73, 13.34], [-4.76, -9.73, 13.34], [-1.19, -1.44, 13.34], [-13.1, -8.28, 13.34], [-10.72, -9.01, 14.59], [-3.57, -0.72, 14.59], [-3.57, -5.58, 14.9], [-10.72, -4.14, 14.9], [-13.1, -8.11, 16.15], [-1.19, -1.62, 16.15], [-2.38, -4.86, 16.15], [-4.76, -4.86, 16.15], [-10.72, -6.31, 16.15], [-3.57, -3.42, 16.15], [-10.72, -4.14, 17.4], [-3.57, -5.58, 17.4], [-3.57, -0.72, 17.71], [-10.72, -9.01, 17.71], [-3.57, -3.24, 18.96], [-10.72, -6.48, 18.96], [-11.91, -9.73, 18.96], [-4.76, -9.73, 18.96], [-1.19, -1.44, 18.96], [-13.1, -8.28, 18.96], [-10.72, -9.01, 20.2], [-3.57, -0.72, 20.2], [-3.57, -5.58, 20.52], [-10.72, -4.14, 20.52], [-13.1, -8.11, 21.76], [-1.19, -1.62, 21.76], [-2.38, -4.86, 21.76], [-4.76, -4.86, 21.76], [-10.72, -6.31, 21.76], [-3.57, -3.42, 21.76], [-10.72, -4.14, 23.01], [-3.57, -5.58, 23.01], [-3.78, -0.78, 23.36], [-10.9, -9.03, 23.34], [-3.65, -3.33, 24.61], [-10.73, -6.45, 24.52], [-7.34, 0.0, 24.56], [-4.96, -9.68, 24.54], [-1.37, -1.41, 24.52], [-13.27, -8.25, 24.56], [-10.91, -9.02, 25.84], [-3.81, -0.82, 25.93], [-3.89, -5.66, 26.84], [-10.86, -3.97, 26.05], [-13.18, -8.08, 27.23], [-1.35, -1.67, 27.08], [-2.31, -5.14, 27.72], [-5.06, -4.44, 27.97], [-10.63, -6.33, 27.17], [-3.21, -3.73, 28.67], [-3.03, -0.48, 29.44], [-5.04, -5.31, 29.66], [-8.51, -1.51, 41.29], [-5.98, -7.13, 40.81], [-6.78, -3.7, 40.56], [-12.48, -8.5, 40.47], [-1.26, -0.28, 40.16], [-8.49, -5.92, 40.17], [-6.05, -5.51, 38.64], [-8.43, -1.54, 38.44], [-4.48, -7.81, 38.13], [-7.68, -7.74, 37.99], [-10.86, -9.21, 37.7], [-1.32, -0.32, 37.39], [-8.48, 0.09, 36.14], [-6.09, -5.64, 35.89], [-9.26, -7.07, 35.6], [-12.47, -7.01, 35.4], [-6.12, -8.45, 35.11], [-10.88, -9.3, 34.86], [-6.13, -4.03, 33.55], [-8.53, -0.01, 33.35], [-4.53, -6.33, 33.09], [-7.78, -6.25, 32.82], [-10.92, -7.71, 32.63], [-6.17, -8.51, 32.34], [-13.24, -8.05, 31.04], [-6.13, -3.88, 30.75], [-7.08, -0.55, 30.63], [-0.86, -0.37, 30.26], [-6.2, -6.98, 30.0], [-10.83, -7.83, 29.81], [-10.89, -6.37, 41.29], [-3.6, -2.27, 40.81], [-9.16, -8.56, 40.56], [-10.09, -3.64, 40.47], [-3.64, -5.14, 40.16], [-6.11, -1.06, 40.17], [-3.67, -0.65, 38.64], [-10.81, -6.4, 38.44], [-2.1, -2.95, 38.13], [-5.3, -2.87, 37.99], [-8.48, -4.35, 37.7], [-3.7, -5.18, 37.39], [-10.86, -4.78, 36.14], [-3.71, -0.78, 35.89], [-6.87, -2.2, 35.6], [-10.09, -2.15, 35.4], [-3.74, -3.58, 35.11], [-8.5, -4.44, 34.86], [-8.51, -8.9, 33.63], [-10.86, -4.87, 33.33], [-2.13, -1.49, 33.04], [-5.34, -1.42, 32.9], [-8.54, -2.86, 32.56], [-3.73, -3.76, 32.34], [-10.69, -3.27, 30.93], [-8.64, -9.02, 30.94], [-9.21, -5.66, 30.3], [-2.98, -5.42, 30.18], [-3.51, -2.32, 30.03], [-8.57, -2.54, 29.58]], "largest_force_eV_per_A": 0.061}, "notes_on_the_results": {"known_limit": "The crystals have begun to react or mix, which the values include, where atoms have lost at least half of their shortest bonds to their own crystal and are bonded to the other: 1 Ni of BaNiO₃ (from O to Hf), 5 O of BaNiO₃ (from Ni to Hf) and 1 O of BaNiO₃ (from Ni to Ge). Against measurements of liquid metals on crystals with a gap, this method's works of separation did worse than predicting no change. They are those of ideal, clean faces, and can be many times the measured ones, above all on diamond, SiC and nitrides.", "warnings": ["Alone, the slab of BaNiO₃ has states deep in its gap, as a face that isn't fully reconstructed does. Its bare levels, the dipole and the work may therefore be far from a real surface's.", "The Fermi level has reached r²SCAN's own conduction band, whose carriers hold it back, so the barriers are less sure. The edges are read just behind the relaxed atoms.", "The joined cell has rearranged, moving an atom of O in BaNiO₃ by 4.2 Å, and another search could end elsewhere."]}, "run_times": ["structure search with the learned potential PET-MAD and D3 (220 atoms): 627 s on 16 vCPUs (AMD EPYC).", "r²SCAN+rVV10 potentials and edges of a bulk crystal in our DFT code (10 atoms): 5 s on 16 vCPUs (AMD EPYC).", "HSE06 band edges of a bulk crystal in our DFT code (10 atoms): 9 s on 16 vCPUs (AMD EPYC).", "r²SCAN+rVV10 relaxation of a slab in our DFT code, 4 runs (60 to 220 atoms): 208 to 3,696 s each on 16 vCPUs (AMD EPYC, Intel Xeon).", "r²SCAN+rVV10 single point of a slab in our DFT code (220 atoms): 568 s on 60 vCPUs (AMD EPYC).", "r²SCAN+rVV10 single point of a slab in our DFT code, 2 runs (60 to 160 atoms): 104 to 378 s each on 16 vCPUs (AMD EPYC, Intel Xeon)."]}